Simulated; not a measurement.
{"formula": "TlTcF6", "space_group": "R-3m", "property": "magnetic ground state among collinear orders", "method": {"name": "r²SCAN", "program": "dft", "known_error": "On insulators without a U in our tests, it told rightly whether a magnet has a net moment or is an antiferromagnet in 124 of 135, missed measured ordered moments by 0.4 μB on average, and gave an order to 9 of 22 that really have none. Its competing phases and elements may have used any of our builds. Put on one zero, their energies agreed within 0.13 meV per atom in nine of ten, but about one magnetic run in fifty ended in another state."}, "notes": ["The moments are spins alone, and a site's is that within a sphere whose radius is about 0.4 of its atom's shortest bond. That holds only a third to three quarters of a 4d or 5d ion's spin.", "The values with spin–orbit coupling rest on a further run, with no atom moved and the spins started along c. All the others leave it out."], "caution": "Some of these results are doubtful; see the notes after them.", "values": {"magnetic_order": "ferromagnetic", "kind_of_order_is_decided_in_this_method": false, "net_moment_μB_per_formula_unit": 2.0, "magnetisation_T": 0.18, "site_moments_μB": {"Tc": 1.12, "F": 0.05}, "with_spin_orbit": {"sizes_of_spin_moments_μB": {"Tc": 1.12}, "net_spin_moment_μB_per_formula_unit": 1.99}, "without_it_on_the_same_k_points": {"sizes_of_spin_moments_μB": {"Tc": 1.12}, "net_spin_moment_μB_per_formula_unit": 2.0}, "list_of_orders": [{"order": "parallel spins", "energy_meV_per_magnetic_atom": 0}, {"order": "spins opposed in 1/3 of the Tc–Tc pairs at 5.09 Å", "energy_meV_per_magnetic_atom": 0.3}, {"order": "spins opposed in half of the Tc–Tc pairs at 5.09 Å", "energy_meV_per_magnetic_atom": 1.0}, {"order": "spins opposed in 2/3 of the Tc–Tc pairs at 5.09 Å", "energy_meV_per_magnetic_atom": 1.8}, {"order": "spins opposed in all of the Tc–Tc pairs at 5.09 Å", "energy_meV_per_magnetic_atom": 2.5}]}, "structure": {"cell": {"a": 7.668, "c": 7.539}, "sites": [["Tl", "3a", 0, 0, 0], ["Tc", "3b", 0, 0, 0.5], ["F", "18h", 0.1127, 0.8873, 0.6509]], "relaxed_in": "r²SCAN", "starting_structure": "a guess, made by putting other elements into another crystal's structure, and relaxing or resizing it with learned potentials"}, "ground_state": {"method": "r²SCAN", "program": "dft", "energy_above_hull_meV_per_atom": 0}, "notes_on_the_results": {"notes": ["By their coarse meshes of k-points, the list's energies can be several meV off.", "Learned potentials relaxed some other structures of this formula and put them higher, and DFT didn't calculate them, so one may still be lower.", "The magnetic order is undecided, since the lowest states are too close to rank with confidence. One of them has opposed spins and no net moment, and the values are for another.", "This is the lowest state found from six collinear starts. The list's distances and energies, per Tc, are from rougher runs with fewer k-points, on the structure relaxed from parallel spins. With the two compared states relaxed and with the full k-points, the best other state lies 0.1 meV per Tc higher. The gap depends on the order: in r²SCAN and on the same k-points, another state, with opposed spins and no net moment, has a gap that is 0.16 eV wider. The list leaves out the state without moments, which lies at +1026.", "Without a U, the gap in r²SCAN of a compound with moments on an open d shell can be several times too narrow."]}}